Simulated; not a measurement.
{"formula": "Rb4K2In2O5", "space_group": "C2/m", "property": "band gap", "method": {"name": "HSE06, without phonons or spin–orbit coupling, but for the values that name the coupling", "program": "dft", "known_error": "In our tests on 31 oxides and halides of Zn, Cd, Ga, In, Ge, Sn or Sb, HSE06's gap was nearly always narrower than the measured one, by 0.55 eV on average."}, "notes": ["Coordinates of k are in the reciprocal axes of the conventional cell."], "values": {"band_gap_eV": 2.56, "gap_type": "indirect", "valence_top_at": "zone-boundary point k = (0, 1, 0.5)", "conduction_bottom_at": "zone-boundary point k = (0, 0, 0.5)", "least_direct_gap_eV": 2.6, "least_direct_gap_at": "zone-boundary point k = (0, 0, 0.5)", "band_gap_with_spin_orbit_eV": 2.56}, "structure": {"cell": {"a": 7.082, "b": 12.656, "c": 6.394, "beta": 95.69}, "sites": [["Rb", "4g", 0, 0.2223, 0], ["Rb", "4i", 0.3762, 0, 0.2164], ["K", "4h", 0, 0.2499, 0.5], ["In", "4i", 0.1266, 0, 0.703], ["O", "2a", 0, 0, 0], ["O", "8j", 0.2058, 0.365, 0.2643]], "relaxed_in": "r²SCAN", "starting_structure": "a guess, made by putting other elements into another crystal's structure, and relaxing or resizing it with learned potentials"}, "ground_state": {"method": "r²SCAN", "program": "dft", "energy_above_hull_meV_per_atom": 8, "band_gap_eV": 2.01, "magnetic_order": "none"}, "notes_on_the_results": {"notes": ["Spin–orbit coupling doesn't change the gap in r²SCAN on this structure, and so is taken not to change HSE06's."]}, "run_times": {"this_property": ["HSE06 single point with band energies (13 atoms, 32 k-points, bands at 3 k-points): 18 s on 16 vCPUs (Intel Xeon).", "r²SCAN+SOC single point with band energies (13 atoms, 32 k-points, with a search for the band edges over many further k-points): 21 s on 16 vCPUs (Intel Xeon).", "Together these used 10 vCPU-minutes.", "Of these, the runs added for a study of the band edges with spin–orbit coupling (methods run: r²SCAN+SOC) used 5.6 vCPU-minutes.", "A calculation may also rest on runs that weren't added for it."]}}